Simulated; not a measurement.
{"film": "amorphous In–Ga oxide (In:Ga = 3:1)", "defect": "one Cl in place of an O", "series": "Cl atoms in place of O in amorphous In–Ga oxide (In:Ga = 3:1), from site to site", "method": "Plane-wave PAW DFT in our DFT code, at the one k-point (¼, ¼, ¼) and at the film's own fixed lattice. r²SCAN found the structures, with the middle of a smooth cutoff at 330 eV in the searches and then at 540 eV. HSE06, DD-PBE0 and HISS are single points at those structures, at 510 eV. DD-PBE0 has 1/ε∞ = 0.255 of exact exchange, by the film's calculated ε∞, and HISS is a double range-separated hybrid. An even number of electrons was relaxed without spin, and then tested for a lower magnetic state in r²SCAN, but not in the hybrids. \"HSE06, relaxed\" is no single point, but has each structure converged again in HSE06. At each charge DFT relaxed starting structures about the site. Where a first round of those gave a form of the wanted sort, with an even number of electrons, a learned potential proposed more. The lowest form of that sort was taken, which needn't be the lowest in the cell. Where hops were searched, it then settled, step by step, into any lower minimum that it reaches with its charge kept, either over less than 0.2 eV or, if that minimum is no hop away, by a way no higher than its lowest hop. The film wasn't annealed about it. At +1 it's the ion Cl⁻ at the chosen O's site, or within 2.5 Å of it. At −1, r²SCAN searched for a form that traps two further electrons on metals, of which one lies within 4.2 Å of that site or of the ion. Where there is none, or the level (+1/−1) lies over the conduction edge, it's a shallow donor as far as this search shows, and any such trap is at most metastable. Its starts had the ion at or beside its site, so that form and level are for an ion that has had no time to diffuse away. Parting into a neutral vacancy and a distant ion is often lower, and is estimated apart, where both were calculated. That adds the vacancy's formation energy to that of the added ion that is its cell's lowest in r²SCAN, with no interaction or barrier. Charge 0 wasn't searched, since all three traps of one electron that we tested gave it to the band in a larger cell. A hop moves the defect by over 1.5 Å, or changes which anions are bonded to each other. It keeps its charge all the way, and in r²SCAN has a barrier back of at least 0.15 eV. Ways on which the charge leaves for a band weren't aimed at, and don't count. A move of under 2.5 Å counts only if the ion both loses a metal and gains one. Changing places with an O was hardly searched. A hop may only cross the void that it's in, and leaving that can take several times as much, so the lowest doesn't show how mobile it is. Its hops were aimed at places between the film's atoms. Most leave its own site vacant, though an O may move in. Those by way of a second vacancy, which may be far lower, weren't searched. A hop's barrier is r²SCAN's highest saddle over the start, with no zero-point energy or correction for images. Where it has several, those within 0.1 eV of that one were tested too, and some lower ones, as where its prefactor is large. Its rate adds the waiting time over any of them that lengthens the wait by a quarter or more in some method. An untested one may still be the slowest. A rate is along that one way, and counts no time in any minimum but the start. A hop's end may fall further. A single hop may be undone, so these aren't the activation energies of diffusion. Climbing-image nudged elastic bands (NEBs) ran towards the likeliest neighbouring minima. A saddle was sought at each hump, and any that converged was relaxed down both sides, until saddles, or NEBs with no hump, joined the two ends, or a few rounds had run. The lowest hops found are given, with each sort of end in turn. Rates are from harmonic transition-state theory with quantum modes and no thermal expansion, times Skodje and Truhlar's tunnelling factor for a parabolic barrier. A prefactor is one saddle's rate divided by exp(−barrier/kT), so it includes the zero-point energy, which the barrier leaves out. Every method's rate has r²SCAN's prefactor, in which any other mode within 15 cm⁻¹ of zero counts as 15. The modes are the whole cell's, at the lower cutoff. Structures and charges are r²SCAN's. A way that was still unjoined after a few rounds of NEBs was dropped, unless those put it under every joined hop, in which case more were run. In, Ga and Zn count as bonded to O, F or N within 2.65, 2.35 and 2.5 Å, and to Cl within 0.35 more. Two anions are bonded within 2.1 Å, or 2.3 with Cl. A metal's count of O leaves out an added O₂. Its bond to O is broken or made if it passes that length by 0.15 Å on both sides.", "film's_making": "The film is modelled by 8 cubic, periodic and stoichiometric cells of 180 atoms, with no surface and no hydrogen of their own. A learned potential cooled each from a melt, at 10 K/ps from 1,900 to 700 K, at no pressure. r²SCAN relaxed the cells to zero pressure, though a cube keeps a shear stress of about 1 GPa, and aged them: it put a vacancy (neutral, and +2) or a proton at each O, or a hydride beside each metal atom, relaxed, undid that and relaxed again, and kept any form that was over 0.04 eV lower with no O–O or metal–metal bond. A wider search can still find lower ones. A sputtered or ALD film isn't made so, and its structure may differ.", "known_errors": "At 14 sites of seven such defects in two compositions, r²SCAN's search was repeated with about twice the starts and paths. Two, of F and Cl in an O's place, found lower starts and hadn't ended. Of the others' 14 lowest barriers, eight stayed within 0.05 eV, and six fell, by 3 to 23%, so a lower hop is often missed. Converged again in cells four times as large, in r²SCAN at the lower cutoff, 13 barriers moved by 0.06 eV (root mean square; 4% of their mean), and one of them by about 20%. Another, which moves 26 atoms, didn't converge there. At the same structures, 94 r²SCAN barriers, none of them O₂'s, differed in VASP by 0.05 eV (root mean square; 4% of their mean), and the oxide ion's by 9%. Against the RPA at the same structures, 131 barriers of F, Cl, N₂ and the oxide ion differed by 8% in r²SCAN, 4% in HSE06, 5% in DD-PBE0 and 14% in HISS (root mean squares, over their mean of 1.3 eV). These defects' prefactors weren't tested, and nor was the harmonic approximation.", "lab_check": "We know of no measured barrier or rate that is surely this defect's, so these values are unchecked.", "cell": {"atoms": "In54 Ga18 O108", "side_Å": 13.27, "film's_density_g/cm³": 6.51}, "site": "cell 1, site 102 (In2Ga2), an O that was chosen at random, apart from its cell's others", "charges": [{"charge": "+1", "start": {"it_is": "a chloride ion", "its_anions": [{"atom": "Cl", "its_metals_(and_how_many_O_each_has)": "Ga at 2.46 Å (4 O), In at 2.51 Å (5 O), Ga at 2.59 Å (4 O), In at 2.70 Å (5 O)", "Bader_charge_e": -0.65}]}, "search": "36 relaxations at neighbouring places, 21 NEBs and 16 saddles, some of which may be the same", "hops": [{"hop": "Cl moves to another place", "its_move_Å": 2.3, "its_metals": {"kept": "In", "lost": "InGa2", "gained": "In2"}, "from_its_site_at_the_start_and_the_end_Å": [0.3, 2.4], "an_O_ends_within_1_Å_of_where_it_was": false, "saddles_on_the_way": 2, "film's_change": {"furthest_move": "Cl by 2.30 Å", "move_over_0.5_Å": "1 Cl, 8 O and 5 In", "bonds_broken": "9 In–O", "bonds_made": "8 In–O and 1 Ga–O"}, "saddle": {"its_unstable_mode_moves_most": "Cl", "its_anions": [{"atom": "Cl", "its_metals_(and_how_many_O_each_has)": "Ga at 2.52 Å (4 O), In at 2.59 Å (5 O)", "Bader_charge_e": -0.69}], "atoms_within_3.5_Å_of_the_moving_Cl_xyz": "Cl 0.00 0.00 0.00; Ga -1.93 -0.96 -1.31; In -0.64 2.22 -1.16; O -1.39 0.52 -2.38; O 1.84 0.22 2.10; Ga 0.17 -0.43 2.77; O -1.69 -2.42 -0.17; Ga 1.91 1.93 1.26; O 0.34 2.88 0.88; O -1.51 -1.01 2.44; O 0.63 -1.90 -2.31; In 2.45 -1.63 1.15; O 2.81 1.57 -0.40; O 0.81 -2.28 2.38; In 2.44 -0.94 -2.27", "imaginary_wavenumber_cm⁻¹": 65}, "end": {"it_is": "a chloride ion", "its_anions": [{"atom": "Cl", "its_metals_(and_how_many_O_each_has)": "In at 2.47 Å (4 O), In at 2.58 Å (5 O), In at 2.95 Å (5 O)", "Bader_charge_e": -0.63}]}, "end_over_the_start_eV": {"r²SCAN": 0.22, "HSE06": 0.28, "DD-PBE0": 0.27, "HISS": 0.25, "HSE06, relaxed": 0.25}, "barrier_eV": {"r²SCAN": 1.01, "HSE06": 1.05, "DD-PBE0": 1.04, "HISS": 1.04, "HSE06, relaxed": 1.03}, "barrier's_range_across_methods": {"eV": 0.03, "percent_of_their_mean": 3}, "zero-point_change_eV": 0.01, "rates": {"100 °C": {"prefactor_THz": 18.0, "log10_of_the_rate_per_second": {"r²SCAN": -0.4, "HSE06": -0.9, "DD-PBE0": -0.9, "HISS": -0.8, "HSE06, relaxed": -0.6}, "range_in_decades": 0.5}, "250 °C": {"prefactor_THz": 21.0, "log10_of_the_rate_per_second": {"r²SCAN": 3.6, "HSE06": 3.2, "DD-PBE0": 3.3, "HISS": 3.3, "HSE06, relaxed": 3.4}, "range_in_decades": 0.3}, "400 °C": {"prefactor_THz": 23.0, "log10_of_the_rate_per_second": {"r²SCAN": 5.8, "HSE06": 5.5, "DD-PBE0": 5.5, "HISS": 5.6, "HSE06, relaxed": 5.7}, "range_in_decades": 0.3}}, "notes": ["Much of the cell rearranges on the way, so its barrier and prefactor may depend strongly on the cell's size."]}], "barriers_of_the_other_hops_that_were_found,_in_r²SCAN_at_the_lower_cutoff_eV": [1.05, 1.95, 1.99], "notes": ["While its hops were searched, it settled 0.14 eV under the first search's lowest form, in r²SCAN, and they start from there."]}], "note_on_the_runs": "A run of rough relaxations has up to four, with the time of all and the steps of the longest.", "run_times": ["rough r²SCAN relaxations of a search, in our DFT code, 10 runs (180 atoms): 305 to 1,718 s each on 4 vCPUs (AMD EPYC, Intel Xeon).", "rough r²SCAN bands, with their saddles and descents, in our DFT code, 21 runs (180 atoms): 216 to 4,424 s each on 4 vCPUs (AMD EPYC, Intel Xeon).", "r²SCAN saddle search and single point, in our DFT code (180 atoms): 390 s on 8 vCPUs (Intel Xeon).", "single points in HSE06, DD-PBE0, HISS, with the search for lower states, in our DFT code, 2 runs (180 atoms): 47 to 50 s each on one H100.", "HSE06 saddle search and single point, in our DFT code (180 atoms): 42 s on one H100.", "r²SCAN relaxation and single point, in our DFT code (180 atoms): 250 s on 8 vCPUs (AMD EPYC).", "HSE06 relaxation and single point, in our DFT code (180 atoms): 23 s on one H100.", "the whole cell's rough r²SCAN force constants, by finite differences, in our DFT code, 2 runs (180 atoms): 224 to 264 s each on one H100."]}